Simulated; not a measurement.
{"formula": "RaTaF7", "space_group": "P2_1/m", "property": "effective masses", "method": {"name": "r²SCAN without spin–orbit coupling or phonons, as the bare bands' conductivity masses, averaged over each edge's carriers at 300 K", "program": "The DFT code and BoltzTraP2 26.3.1"}, "notes": ["A carrier's mass is the harmonic mean over directions.", "The distance to the next band is the least at one k-point, among the states within 0.1 eV of the edge.", "A density-of-states mass gives the effective density of states at 300 K, and can lie under the conductivity mass where a band isn't parabolic.", "Spin–orbit coupling on its heavy atoms can change the masses markedly.", "Values are capped at 50 mₑ. A heavier mass is only rough, and the interpolation's noise can make it far too light.", "Coordinates of k are in the reciprocal axes of the conventional cell.", "The remaining notes are on the crystal's structure and ground state.", "Nearly all the compounds of Ra from which the hull is built are copies of like elements' compounds, so a missing competing phase is likelier than usual.", "The gap of a halide in r²SCAN is typically 25 to 35% too narrow, by our tests."], "caution": "Some of these results are doubtful; see the notes after them.", "values": {"electron_mass_mₑ": 17, "electron_masses_by_direction_mₑ": {"at 6° from c": 10, "along b": 17, "at 6° from the normal to the bc plane": "over 50"}, "electron_density_of_states_mass_mₑ": 15, "effective_density_of_conduction_states_at_300_K_per_cm3": 1.4e+21, "conduction_bottom_at": "zone-boundary point k = (0, 0, 0.5)", "distance_to_the_next_conduction_band_eV": 0.0, "hole_mass_mₑ": 11, "hole_masses_by_direction_mₑ": {"at 20° from [10−1]": 8.7, "along b": 13, "along [101]": 14}, "hole_density_of_states_mass_mₑ": 13, "effective_density_of_valence_states_at_300_K_per_cm3": 1.2e+21, "valence_top_at": "Γ", "distance_to_the_next_valence_band_eV": 0.0}, "structure": {"cell": {"a": 5.047, "b": 7.655, "c": 7.154, "beta": 94.02}, "sites": [["Ra", "2e", 0.0354, 0.25, 0.3073], ["Ta", "2e", 0.4539, 0.25, 0.7822], ["F", "2e", 0.1536, 0.25, 0.935], ["F", "2e", 0.6122, 0.25, 0.0409], ["F", "2e", 0.5823, 0.25, 0.5252], ["F", "4f", 0.2026, 0.0819, 0.6476], ["F", "4f", 0.3356, 0.541, 0.2082]], "relaxed_in": "r²SCAN", "starting_structure": "a guess, made by putting other elements into another crystal's structure, with its cell estimated from like compounds, by learned potentials and a fit to DFT's volumes"}, "ground_state": {"method": "r²SCAN", "program": "dft", "energy_above_hull_meV_per_atom": 12, "magnetic_order": "none"}, "notes_on_the_results": {"notes": ["Electrons, whose edge lies at the zone-boundary point k = (0, 0, 0.5): 10.1 mₑ at 6° from c, 16.9 along b and 66 at 6° from the normal to the bc plane, with a harmonic mean of 17.3. Their density-of-states mass, with all bands and valleys, is 14.5 mₑ. At the edge's own wavevector, the next band lies 0.09 eV higher. Among the states within 0.1 eV of the edge, that vertical distance falls to zero.", "The remaining notes are on the crystal's structure and ground state.", "The crystal lies 12 meV per atom above another structure of this formula, one built by analogy with a form of BaTaF₇, in space group Pa-3."], "on_the_method": {"known_error": "We have no test on bands as narrow as its electrons' and holes', whose masses depend strongly on the functional, and whose real carriers often hop as small polarons."}}, "run_times": {"this_property": ["r²SCAN single point with band energies, 4 runs (18 atoms, 45 k-points): from 18 s (bands at 65 k-points) to 50 s (bands at 320 k-points) on 16 vCPUs (Intel Xeon), summing to 2.6 min.", "r²SCAN single point with band energies (18 atoms, 45 k-points, bands at 26 k-points): 33 s on 4 vCPUs (Intel Xeon).", "BoltzTraP2, band interpolation and Boltzmann transport (18 atoms, 13 bands, 347 irreducible k-points): 7 s on 4 vCPUs (AMD EPYC).", "Together these used 45 vCPU-minutes."]}}